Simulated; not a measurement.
{"subject": "Diffusion of Sb in place of Si, with one Si vacancy, along the (113) twin boundary of TiSi2 (C54)", "series": ["Vacancies, alone or with a guest, diffusing along the (113) twin boundary of TiSi2 (C54), in which the moving element changes", "Diffusion of Sb in place of Si, with one Si vacancy, along grain boundaries of TiSi2 (C54), in which the boundary changes"], "method": "Plane-wave PAW r²SCAN, at a cutoff of 360 eV, with no spin–orbit coupling, zero-point energy, tunnelling or entropy. The periodic cell has 144 sites and one defect, 8.3 Å from its images. Its size is fixed, as are the atoms at its second boundary, 14.3 Å away. The perfect crystal's cell has 96 sites, and meshes that are about as dense. A learned potential proposed the defect's forms and the hops between them, some of several atoms at once, within about 4.5 Å of the boundary. An optimiser of ours then relaxed on r²SCAN's forces the forms that might be lowest, and the forms and saddles of the lowest routes, aiming at 0.03 eV/Å, on 5 k-points and with a Gaussian smearing of 0.25 eV. Those runs had no spin. It passed by those of the host's hops that the potential, corrected by the case's DFT results, put about 0.3 eV or more under their route's top. Hops in which atoms pass from site to site in a ring round the cell, or that take an antisite about half its width from the rest of the defect, were left out. Each relaxed hop was traced from end to end, in steps that move no atom by more than about 1 Å, so a short one may have no points but its ends and its top. No frequencies were calculated. Each energy is a single point on 28 k-points, with a search for lower electronic states, extrapolated from a smearing of 0.15 eV. There the program solves a few k-points and interpolates to the rest, and the search's trials take a coarser mesh. The other methods are such single points on r²SCAN's deciding structures, on 28 k-points, scaled to their own volume of TiSi2: PBEsol (330 eV, lengths × 0.996) and RPBE (330 eV, lengths × 1.0114). Lengths, charges and moments are r²SCAN's. A route is a chain of hops that carries Sb on without end, at least partly along the named direction, and its migration barrier is its highest point over that defect's lowest form. A guest and its vacancy or extra atom travel together, within about half the cell's width, so routes on which they part are left out. Of the host's atoms only Si was sent from site to site, so forms and routes with antisites weren't sought, though any that turned up count. They could raise or lower the barrier. Each migration barrier counts from the lowest state in its own cell, so where the boundary binds the mover it can have a higher one than the crystal and still carry more.", "known_errors": "In random cases without a gap, a second search, twice as hard and on another potential, changed the easiest direction's value by 0.03 eV on average (2% of the mean value), and by over 0.1 eV in 4 of 32, and the other direction's by 0.02 eV on average (1% of the mean value), and by over 0.1 eV in 3 of 32. In tests, mostly of metals' grain boundaries, a new search in a cell of about twice the area changed the easiest direction's value by 0.15 eV on average (8% of the mean value), and by over 0.1 eV in 7 of 12, and the other direction's by 0.13 eV on average (6% of the mean value), and by over 0.1 eV in 3 of 11. One ordered boundary or interface at 0 K isn't a real one, which is more disordered and has many routes. ", "lab_check": "Too few measurements could be compared to pass or fail our migration barriers in conducting compounds. The mean error of r²SCAN was 1.56 eV for 3 loosely measured activation energies of guests in films of TiN (205% of their size, with all of ours too high). Such measurements disagree widely, and a film may have open gaps between its grains.", "clean_boundary": {"method": "r²SCAN", "crystal": "C54", "disorientation_deg": 68.98, "energy_J_m2": 1.369, "excess_volume_A": 0.21, "roomiest_hole_radius_A": 2.13, "roomiest_hole_radius_in_the_bulk_A": 1.74, "repeat_in_coincidence_cells": 1, "found_by": "A search of 7,218 trials on interatomic potentials, ranked by the learned PET-MAD, varied the grains' slide, the boundary's number of atoms and its repeat, at the crystal's composition. r²SCAN relaxed the lowest candidates, and this is the lowest of those that ended soundly, or the simplest that ties with it. Another form lies within 3% of its energy."}, "in_the_perfect_crystal": [{"defect": "Sb in place of Si, with one Si vacancy", "searched": {"PET-MAD": {"starts": 48, "forms": 22, "paths": 80}, "r²SCAN": {"forms": 7, "paths": 5, "further_tops_looked_at": 2}}, "forms": [{"form": "A", "Sb": {"neighbours_A": {"Ti": [2.61, 2.7, 2.7, 2.85, 2.88], "Si": [2.74, 2.77, 2.8, 2.99, 3.08, 3.08, 3.27, 3.38]}, "next_atom_beyond_those_A": 4.06, "Voronoi_volume_A3": 17.2, "from_the_nearest_Si_site_A": 0.21, "Bader_charge_e": -0.59}, "emptiest_Si_site_before_it_was_emptied": {"neighbours_A": {"Si": [2.52, 2.52, 2.67, 2.79, 2.79, 3.19, 3.19, 3.19, 3.19], "Ti": [2.55, 2.55, 2.74, 2.74, 2.78]}, "next_atom_beyond_those_A": 4.18, "Voronoi_volume_A3": 13.9}, "nearest_atom_to_that_site_now_A": 2.31, "Sb_to_that_A": 2.31, "over_the_lowest_form_eV": {"r²SCAN": 0.0}}, {"form": "B", "Sb": {"neighbours_A": {"Ti": [2.6, 2.65, 2.75, 2.77, 2.91], "Si": [2.63, 2.75, 2.87, 2.96, 3.1, 3.23, 3.25, 3.3]}, "next_atom_beyond_those_A": 4.07, "Voronoi_volume_A3": 16.7, "from_the_nearest_Si_site_A": 0.18, "Bader_charge_e": -0.67}, "emptiest_Si_site_before_it_was_emptied": {"neighbours_A": {"Si": [2.52, 2.52, 2.67, 2.79, 2.79, 3.19, 3.19, 3.19, 3.19], "Ti": [2.55, 2.55, 2.74, 2.74, 2.78]}, "next_atom_beyond_those_A": 4.18, "Voronoi_volume_A3": 13.9}, "nearest_atom_to_that_site_now_A": 2.54, "Sb_to_that_A": 2.61, "over_the_lowest_form_eV": {"r²SCAN": 0.13}}, {"form": "C", "Sb": {"neighbours_A": {"Ti": [2.63, 2.63, 2.76, 2.77, 2.84], "Si": [2.68, 2.68, 2.82, 2.9, 2.91, 3.19, 3.21, 3.22, 3.23]}, "next_atom_beyond_those_A": 4.17, "Voronoi_volume_A3": 15.4, "from_the_nearest_Si_site_A": 0.03, "Bader_charge_e": -0.58}, "emptiest_Si_site_before_it_was_emptied": {"neighbours_A": {"Si": [2.52, 2.52, 2.67, 2.79, 2.79, 3.19, 3.19, 3.19, 3.19], "Ti": [2.55, 2.55, 2.74, 2.74, 2.78]}, "next_atom_beyond_those_A": 4.18, "Voronoi_volume_A3": 13.9}, "nearest_atom_to_that_site_now_A": 2.52, "Sb_to_that_A": 4.73, "over_the_lowest_form_eV": {"r²SCAN": 0.44}}, {"form": "D", "Sb": {"neighbours_A": {"Ti": [2.62, 2.62, 2.77, 2.77, 2.82], "Si": [2.69, 2.69, 2.79, 2.89, 2.89, 3.21, 3.21, 3.22, 3.22]}, "next_atom_beyond_those_A": 4.19, "Voronoi_volume_A3": 15.3, "from_the_nearest_Si_site_A": 0.01, "Bader_charge_e": -0.6}, "emptiest_Si_site_before_it_was_emptied": {"neighbours_A": {"Si": [2.52, 2.52, 2.67, 2.79, 2.79, 3.19, 3.19, 3.19, 3.19], "Ti": [2.55, 2.55, 2.74, 2.74, 2.78]}, "next_atom_beyond_those_A": 4.18, "Voronoi_volume_A3": 13.9}, "nearest_atom_to_that_site_now_A": 2.52, "Sb_to_that_A": 5.47, "over_the_lowest_form_eV": {"r²SCAN": 0.49}}], "main_hops": [{"hop": 1, "between_forms": ["B", "B"], "atoms_that_move_A": [["Sb", 2.43]], "Sb_at_the_top": {"neighbours_A": {"Si": [2.53, 2.53], "Ti": [2.61, 2.61, 2.61, 2.97, 2.97]}, "next_atom_beyond_those_A": 3.61, "Voronoi_volume_A3": 18.7, "Bader_charge_e": -0.83}, "top_over_its_two_ends_eV": {"r²SCAN": [0.59, 0.59]}, "top_over_the_lowest_form_eV": {"r²SCAN": 0.73}}, {"hop": 2, "between_forms": ["D", "C"], "atoms_that_move_A": [["Si", 2.65]], "Si_at_the_top": {"neighbours_A": {"Si": [2.31, 2.34], "Ti": [2.49, 2.5, 2.53, 2.82, 2.98]}, "next_atom_beyond_those_A": 3.54, "Voronoi_volume_A3": 16.7, "Bader_charge_e": -0.71}, "top_over_its_two_ends_eV": {"r²SCAN": [0.41, 0.45]}, "top_over_the_lowest_form_eV": {"r²SCAN": 0.89}}], "lowest_route_in_any_direction": {"hops_in_a_repeat": 10, "repeat_A": 4.75, "highest_hop": 2, "migration_barrier_eV": {"r²SCAN": 0.89, "PBEsol": 1.01, "RPBE": 0.9}}}], "at_the_boundary": [{"defect": "Sb in place of Si, with one Si vacancy", "searched": {"PET-MAD": {"starts": 292, "forms": 346, "paths": 501}, "r²SCAN": {"forms": 58, "paths": 24, "further_tops_looked_at": 35}}, "forms": [{"form": "A", "Sb": {"height_A": 0.7, "neighbours_A": {"Ti": [2.82, 2.84, 2.91, 2.96, 2.98], "Si": [2.84, 2.87, 3.01, 3.05, 3.13, 3.16, 3.22, 3.33, 3.41]}, "next_atom_beyond_those_A": 3.7, "Voronoi_volume_A3": 18.7, "from_the_nearest_Si_site_A": 0.43, "Bader_charge_e": -0.44}, "emptiest_Si_site_before_it_was_emptied": {"height_A": 0.62, "neighbours_A": {"Si": [2.27, 2.4, 2.59, 2.65, 2.69], "Ti": [2.52, 2.62, 2.8, 2.91]}, "next_atom_beyond_those_A": 2.96, "Voronoi_volume_A3": 13.6}, "nearest_atom_to_that_site_now_A": 1.85, "Sb_to_that_A": 2.38, "host_atoms_well_off_their_sites": 2, "over_the_lowest_form_eV": {"r²SCAN": 0.0}}, {"form": "B", "Sb": {"height_A": 0.4, "neighbours_A": {"Ti": [2.64, 2.66, 2.96, 3.12], "Si": [2.68, 2.84, 2.87, 2.94, 3.12, 3.27, 3.27]}, "next_atom_beyond_those_A": 3.55, "Voronoi_volume_A3": 18.5, "from_the_nearest_Si_site_A": 0.87, "Bader_charge_e": -0.43}, "emptiest_Si_site_before_it_was_emptied": {"height_A": 0.62, "neighbours_A": {"Si": [2.27, 2.4, 2.59, 2.65, 2.69], "Ti": [2.52, 2.62, 2.8, 2.91]}, "next_atom_beyond_those_A": 2.96, "Voronoi_volume_A3": 13.6}, "nearest_atom_to_that_site_now_A": 1.94, "Sb_to_that_A": 1.94, "host_atoms_well_off_their_sites": 1, "over_the_lowest_form_eV": {"r²SCAN": 0.84}}, {"form": "C", "Sb": {"height_A": 0.83, "neighbours_A": {"Ti": [2.73, 2.88, 2.88, 2.92, 3.06], "Si": [2.81, 2.87, 2.88, 2.99, 3.07, 3.22, 3.26, 3.43, 3.43, 3.46]}, "next_atom_beyond_those_A": 3.75, "Voronoi_volume_A3": 18.5, "from_the_nearest_Si_site_A": 0.17, "Bader_charge_e": -0.45}, "emptiest_Si_site_before_it_was_emptied": {"height_A": 2.13, "neighbours_A": {"Si": [2.53, 2.53, 2.55, 2.69, 2.81, 2.96, 3.14, 3.25, 3.26], "Ti": [2.57, 2.63, 2.67, 2.8, 2.82]}, "next_atom_beyond_those_A": 4.14, "Voronoi_volume_A3": 13.8}, "nearest_atom_to_that_site_now_A": 1.45, "Sb_to_that_A": 2.66, "host_atoms_well_off_their_sites": 1, "over_the_lowest_form_eV": {"r²SCAN": 0.99}}, {"form": "D", "Sb": {"height_A": 0.4, "neighbours_A": {"Ti": [2.57, 2.62, 2.63, 2.98], "Si": [2.72, 2.76, 2.78, 2.81, 2.99]}, "next_atom_beyond_those_A": 3.39, "Voronoi_volume_A3": 17.8, "from_the_nearest_Si_site_A": 0.41, "Bader_charge_e": -0.5}, "emptiest_Si_site_before_it_was_emptied": {"height_A": 0.99, "neighbours_A": {"Si": [2.53, 2.59, 2.69, 2.9, 3.1, 3.1, 3.14], "Ti": [2.66, 2.68, 2.73, 2.91, 3.15]}, "next_atom_beyond_those_A": 3.35, "Voronoi_volume_A3": 15.9}, "nearest_atom_to_that_site_now_A": 1.37, "Sb_to_that_A": 2.73, "host_atoms_well_off_their_sites": 1, "over_the_lowest_form_eV": {"r²SCAN": 1.44}}, {"form": "E", "Sb": {"height_A": 3.56, "neighbours_A": {"Si": [2.66, 2.69, 2.83, 2.96, 3.14, 3.24, 3.34], "Ti": [2.68, 2.71, 2.73, 2.8, 2.87]}, "next_atom_beyond_those_A": 3.54, "Voronoi_volume_A3": 16.6, "from_the_nearest_Si_site_A": 0.2, "Bader_charge_e": -0.63}, "emptiest_Si_site_before_it_was_emptied": {"height_A": 2.15, "neighbours_A": {"Ti": [2.51, 2.56, 2.7, 2.74, 2.78], "Si": [2.54, 2.54, 2.77, 2.78, 3.14, 3.17, 3.19, 3.21, 3.28]}, "next_atom_beyond_those_A": 3.75, "Voronoi_volume_A3": 14.6}, "nearest_atom_to_that_site_now_A": 1.48, "Sb_to_that_A": 2.6, "host_atoms_well_off_their_sites": 1, "over_the_lowest_form_eV": {"r²SCAN": 1.47}}, {"form": "F", "Sb": {"height_A": 0.89, "neighbours_A": {"Si": [2.69, 2.87, 3.01, 3.03, 3.08, 3.1, 3.12, 3.23], "Ti": [2.76, 2.8, 2.83, 2.98, 3.03]}, "next_atom_beyond_those_A": 3.43, "Voronoi_volume_A3": 17.8, "from_the_nearest_Si_site_A": 0.15, "Bader_charge_e": -0.47}, "emptiest_Si_site_before_it_was_emptied": {"height_A": 3.02, "neighbours_A": {"Si": [2.4, 2.47, 2.69, 2.75, 2.81], "Ti": [2.52, 2.59, 2.69, 2.74, 2.86]}, "next_atom_beyond_those_A": 3.11, "Voronoi_volume_A3": 13.7}, "nearest_atom_to_that_site_now_A": 1.7, "Sb_to_that_A": 3.39, "host_atoms_well_off_their_sites": 1, "over_the_lowest_form_eV": {"r²SCAN": 1.55}}, {"form": "G", "Sb": {"height_A": 2.15, "neighbours_A": {"Ti": [2.62, 2.69, 2.78, 2.8, 2.85], "Si": [2.69, 2.76, 2.99, 3.15, 3.17, 3.18, 3.24, 3.41]}, "next_atom_beyond_those_A": 3.8, "Voronoi_volume_A3": 17.6, "from_the_nearest_Si_site_A": 0.15, "Bader_charge_e": -0.64}, "emptiest_Si_site_before_it_was_emptied": {"height_A": 3.74, "neighbours_A": {"Si": [2.49, 2.51, 2.66, 2.77, 2.78], "Ti": [2.54, 2.54, 2.72, 2.73, 2.76]}, "next_atom_beyond_those_A": 3.17, "Voronoi_volume_A3": 13.8}, "nearest_atom_to_that_site_now_A": 2.37, "Sb_to_that_A": 2.66, "over_the_lowest_form_eV": {"r²SCAN": 2.26}}], "main_hops": [{"hop": 1, "between_forms": ["B", "D"], "atoms_that_move_A": [["Si", 2.79], ["Si", 1.26], ["Si", 1.23], ["Sb", 1.06]], "Sb_at_the_top": {"height_A": 0.45, "neighbours_A": {"Ti": [2.57, 2.58, 2.69, 2.86], "Si": [2.65, 2.68, 2.77, 2.81, 3.1]}, "next_atom_beyond_those_A": 3.34, "Voronoi_volume_A3": 17.1, "Bader_charge_e": -0.56}, "top_over_its_two_ends_eV": {"r²SCAN": [0.95, 0.35]}, "top_over_the_lowest_form_eV": {"r²SCAN": 1.79}}, {"hop": 2, "between_forms": ["C", "F"], "atoms_that_move_A": [["Si", 2.74], ["Si", 1.21], ["Si", 0.85]], "Si_at_the_top": {"height_A": 2.15, "neighbours_A": {"Si": [2.31, 2.72], "Ti": [2.51, 2.54, 2.56, 3.06, 3.12], "Sb": [2.6]}, "next_atom_beyond_those_A": 3.59, "Voronoi_volume_A3": 16.6, "Bader_charge_e": -0.54}, "top_over_its_two_ends_eV": {"r²SCAN": [1.0, 0.44]}, "top_over_the_lowest_form_eV": {"r²SCAN": 1.99}}, {"hop": 3, "between_forms": ["one that isn't listed", "G"], "atoms_that_move_A": [["Si", 1.31]], "Si_at_the_top": {"height_A": 1.45, "neighbours_A": {"Si": [2.28, 2.37, 2.61, 2.84], "Ti": [2.51, 2.55, 2.71]}, "next_atom_beyond_those_A": 3.18, "Voronoi_volume_A3": 14.8, "Bader_charge_e": -0.71}, "top_over_the_lowest_form_eV": {"r²SCAN": 2.5}}, {"hop": 4, "between_forms": ["G", "E"], "atoms_that_move_A": [["Sb", 2.49], ["Si", 1.27]], "Sb_at_the_top": {"height_A": 2.98, "neighbours_A": {"Si": [2.56, 2.6], "Ti": [2.61, 2.61, 2.66, 2.84]}, "next_atom_beyond_those_A": 3.17, "Voronoi_volume_A3": 18.8, "Bader_charge_e": -0.74}, "top_over_its_two_ends_eV": {"r²SCAN": [0.3, 1.1]}, "top_over_the_lowest_form_eV": {"r²SCAN": 2.57}}], "lowest_route_along_[1-10]": {"hops_in_a_repeat": 15, "repeat_A": {"[1-10]": 4.76, "normal to [1-10]": 0.0}, "highest_hop": 2}, "lowest_route_along_the_normal_to_[1-10]": {"hops_in_a_repeat": 30, "repeat_A": {"[1-10]": 1.16, "normal to [1-10]": 7.52}, "highest_hop": 4, "migration_barrier_eV": {"r²SCAN": 2.57, "PBEsol": 2.51, "RPBE": 2.41}}}], "result": {"in the perfect crystal": {"migration_barrier_eV": {"r²SCAN": 0.89, "PBEsol": 1.01, "RPBE": 0.9}}, "along the normal to [1-10]": {"migration_barrier_eV": {"r²SCAN": 2.57, "PBEsol": 2.51, "RPBE": 2.41}}, "segregation_energy_eV_negative_if_bound": {"r²SCAN": -2.54, "PBEsol": -2.46, "RPBE": -2.33}, "with_the_segregation_energy_counted": {"about": "That difference plus the segregation energy is the change in the activation energy of the flux that this defect carries, while it's dilute and in equilibrium with the perfect crystal. A strongly bound one soon fills its sites, and then gains less. Another defect may carry more."}, "log10_rates": {"about": "The common logarithm of (kT/h) exp(−E/kT), per second, with that migration barrier as E. The prefactor is assumed, and entropies and correlation are left out, so it may be off by a few powers of ten. It's for a defect that is already there.", "at_100_C": {"perfect crystal": {"r²SCAN": 0.9, "PBEsol": -0.8, "RPBE": 0.7, "spread": 1.7}}, "at_400_C": {"perfect crystal": {"r²SCAN": 6.5, "PBEsol": 5.6, "RPBE": 6.4, "spread": 0.9}}}}, "structures": {"of": "Sb in place of Si, with one Si vacancy, at the boundary, relaxed in r²SCAN", "cell_A": [[9.5151, 0.0, 0.0], [3.6002, 7.5218, 0.0], [0.0, 0.0, 28.5201]], "boundary_at_z_A": 14.26, "symbols": "Ti Ti Ti Ti Ti Ti Ti Ti Si Si Si Si Si Si Si Si Si Si Si Si Ti Ti Ti Ti Ti Ti Ti Ti Ti Ti Ti Ti Ti Ti Ti Ti Ti Ti Ti Ti Ti Ti Ti Ti Ti Ti Ti Ti Ti Ti Ti Ti Ti Ti Ti Ti Ti Ti Ti Ti Si Si Si Si Si Si Si Si Si Si Si Si Si Si Si Si Si Si Si Si Si Si Si Si Si Si Si Si Si Si Si Si Si Si Si Si Si Si Si Si Si Si Si Si Si Si Si Si Si Si Si Si Si Si Si Si Si Si Si Si Si Si Si Si Si Si Si Si Si Si Si Si Si Si Si Si Si Si Si Si Si Si Sb", "lowest_form_A": [[-0.02, 3.61, 1.32], [1.09, 0.76, 1.96], [3.6, 1.86, 27.32], [2.4, 4.92, 28.02], [4.74, 3.61, 1.32], [5.85, 0.76, 1.96], [8.36, 1.86, 27.32], [7.16, 4.92, 28.02], [0.09, 6.03, 0.62], [2.33, 2.71, 0.8], [2.41, 7.12, 0.99], [1.09, 3.11, 26.73], [-0.12, 5.99, 26.88], [1.19, 0.91, 28.02], [4.85, 6.03, 0.62], [7.09, 2.71, 0.8], [7.17, 7.12, 0.99], [5.85, 3.11, 26.73], [4.64, 5.99, 26.88], [5.94, 0.91, 28.02], [2.37, 7.06, 3.67], [3.51, 4.17, 4.31], [1.15, 2.96, 6.05], [2.32, 0.06, 6.64], [3.53, 6.39, 8.39], [-0.04, 3.47, 8.98], [2.31, 2.31, 10.72], [2.35, 6.85, 11.36], [-0.1, 5.62, 13.06], [1.25, 2.61, 13.76], [3.68, 3.89, 15.69], [2.64, 6.7, 16.19], [1.26, 0.46, 17.98], [0.11, 3.34, 18.6], [2.46, 4.56, 20.33], [1.29, 7.46, 20.89], [0.05, 1.14, 22.66], [3.63, 4.06, 23.26], [1.25, 5.25, 24.98], [1.22, 0.7, 25.58], [7.12, 7.06, 3.67], [8.27, 4.17, 4.31], [5.91, 2.96, 6.06], [7.07, 0.07, 6.65], [8.29, 6.38, 8.4], [4.71, 3.48, 9.0], [7.11, 2.28, 10.8], [7.13, 6.86, 11.3], [4.63, 5.69, 13.07], [5.79, 2.76, 13.74], [8.42, 3.82, 15.55], [7.32, 6.76, 16.2], [6.03, 0.43, 17.91], [4.88, 3.35, 18.56], [7.22, 4.55, 20.31], [6.05, 7.46, 20.9], [4.81, 1.14, 22.65], [8.38, 4.06, 23.26], [6.01, 5.24, 24.98], [5.97, 0.69, 25.58], [2.34, 4.87, 2.13], [3.52, 1.9, 2.77], [0.02, 5.93, 3.02], [1.16, 3.08, 3.51], [1.1, 0.72, 4.5], [1.15, 5.33, 5.13], [3.55, 1.82, 5.28], [3.57, 6.44, 5.84], [3.5, 4.12, 6.85], [-0.09, 1.22, 7.44], [1.18, 5.23, 7.62], [2.37, 2.33, 8.18], [2.28, 0.02, 9.18], [2.31, 4.65, 9.79], [-0.08, 1.12, 9.98], [-0.01, 5.72, 10.53], [-0.01, 3.42, 11.51], [1.2, 0.46, 11.97], [2.33, 4.53, 12.38], [3.68, 1.54, 12.61], [3.51, 1.52, 14.88], [1.39, 4.83, 14.98], [1.3, 0.49, 15.48], [1.26, 2.72, 16.41], [0.13, 5.55, 17.02], [3.63, 1.58, 17.28], [2.48, 4.46, 17.81], [2.51, 6.81, 18.74], [2.48, 2.19, 19.4], [0.07, 5.7, 19.53], [0.03, 1.09, 20.12], [0.1, 3.4, 21.13], [3.68, 6.32, 21.7], [2.41, 2.29, 21.89], [1.23, 5.2, 22.45], [1.3, 7.51, 23.44], [1.27, 2.9, 24.07], [3.59, 6.43, 24.21], [3.57, 1.79, 24.78], [3.62, 4.06, 25.83], [2.4, 7.06, 26.37], [7.1, 4.87, 2.13], [8.28, 1.9, 2.77], [4.78, 5.93, 3.02], [5.92, 3.08, 3.52], [5.86, 0.72, 4.5], [5.91, 5.33, 5.13], [8.31, 1.82, 5.28], [8.33, 6.44, 5.85], [8.25, 4.12, 6.86], [4.67, 1.21, 7.43], [5.94, 5.23, 7.62], [7.12, 2.32, 8.22], [7.05, -0.0, 9.21], [7.06, 4.61, 9.8], [4.75, 1.12, 9.94], [4.75, 5.74, 10.51], [4.64, 3.5, 11.56], [5.94, 0.46, 12.12], [7.09, 4.52, 12.36], [8.24, 2.42, 13.26], [7.07, 6.68, 13.73], [9.18, 0.28, 13.82], [6.04, 4.88, 15.06], [6.13, 2.71, 16.38], [4.9, 5.63, 17.06], [8.37, 1.61, 17.12], [7.26, 4.45, 17.77], [7.28, 6.79, 18.76], [7.28, 2.17, 19.32], [4.83, 5.69, 19.55], [4.82, 1.08, 20.09], [4.86, 3.39, 21.11], [8.45, 6.31, 21.69], [7.16, 2.3, 21.87], [5.99, 5.2, 22.44], [6.06, 7.51, 23.44], [6.03, 2.89, 24.06], [8.35, 6.43, 24.2], [8.33, 1.8, 24.78], [8.38, 4.06, 25.83], [7.16, 7.06, 26.37], [0.32, 7.78, 14.96]], "top_of_the_easiest_route_A": [[-0.02, 3.61, 1.32], [1.09, 0.76, 1.96], [3.6, 1.86, 27.32], [2.4, 4.92, 28.02], [4.74, 3.61, 1.32], [5.85, 0.76, 1.96], [8.36, 1.86, 27.32], [7.16, 4.92, 28.02], [0.09, 6.03, 0.62], [2.33, 2.71, 0.8], [2.41, 7.12, 0.99], [1.09, 3.11, 26.73], [-0.12, 5.99, 26.88], [1.19, 0.91, 28.02], [4.85, 6.03, 0.62], [7.09, 2.71, 0.8], [7.17, 7.12, 0.99], [5.85, 3.11, 26.73], [4.64, 5.99, 26.88], [5.94, 0.91, 28.02], [2.4, 7.04, 3.67], [3.55, 4.15, 4.3], [1.21, 2.94, 6.05], [2.38, 0.04, 6.63], [3.62, 6.35, 8.38], [0.04, 3.45, 8.99], [2.41, 2.25, 10.7], [2.46, 6.82, 11.36], [0.23, 5.56, 13.2], [1.28, 2.65, 13.68], [3.62, 4.04, 15.46], [2.31, 6.78, 16.21], [1.19, 0.45, 17.98], [0.02, 3.39, 18.55], [2.36, 4.6, 20.29], [1.21, 7.48, 20.89], [-0.01, 1.17, 22.63], [3.56, 4.08, 23.26], [1.23, 5.26, 24.97], [1.18, 0.7, 25.58], [7.16, 7.04, 3.68], [8.3, 4.15, 4.31], [5.96, 2.94, 6.06], [7.14, 0.04, 6.64], [8.38, 6.34, 8.41], [4.8, 3.42, 8.98], [7.19, 2.23, 10.74], [7.19, 6.8, 11.34], [4.93, 5.62, 12.94], [5.94, 2.65, 13.72], [8.24, 4.04, 15.41], [7.18, 6.84, 16.27], [5.9, 0.5, 17.9], [4.8, 3.37, 18.55], [7.13, 4.59, 20.3], [5.96, 7.49, 20.89], [4.75, 1.17, 22.64], [8.32, 4.08, 23.26], [5.98, 5.26, 24.97], [5.94, 0.7, 25.58], [2.36, 4.86, 2.13], [3.53, 1.89, 2.76], [0.05, 5.92, 3.02], [1.18, 3.07, 3.51], [1.15, 0.71, 4.5], [1.19, 5.31, 5.13], [3.6, 1.8, 5.27], [3.62, 6.42, 5.84], [3.57, 4.1, 6.85], [-0.02, 1.18, 7.42], [1.26, 5.2, 7.62], [2.44, 2.3, 8.17], [2.38, -0.01, 9.18], [2.4, 4.61, 9.79], [0.05, 1.08, 9.92], [0.11, 5.69, 10.58], [0.06, 3.4, 11.56], [1.22, 0.45, 12.03], [2.61, 4.38, 12.38], [3.76, 1.49, 12.61], [2.64, 6.32, 13.82], [3.69, 1.6, 14.89], [1.2, 4.38, 15.57], [-0.1, 5.68, 17.06], [3.48, 1.66, 17.28], [2.42, 4.48, 17.75], [2.4, 6.9, 18.7], [2.35, 2.24, 19.36], [-0.02, 5.74, 19.52], [-0.07, 1.13, 20.07], [0.01, 3.44, 21.1], [3.6, 6.34, 21.68], [2.34, 2.33, 21.87], [1.16, 5.22, 22.44], [1.25, 7.53, 23.43], [1.21, 2.91, 24.06], [3.55, 6.45, 24.2], [3.53, 1.81, 24.78], [3.61, 4.06, 25.83], [2.39, 7.06, 26.37], [7.11, 4.86, 2.14], [8.28, 1.89, 2.76], [4.81, 5.92, 3.02], [5.94, 3.06, 3.51], [5.9, 0.7, 4.5], [5.95, 5.3, 5.13], [8.36, 1.8, 5.27], [8.38, 6.41, 5.85], [8.33, 4.09, 6.85], [4.73, 1.17, 7.43], [6.02, 5.2, 7.63], [7.2, 2.29, 8.19], [7.13, -0.03, 9.2], [7.18, 4.58, 9.82], [4.85, 1.05, 9.96], [4.86, 5.7, 10.46], [4.8, 3.4, 11.52], [6.0, 0.4, 12.19], [7.42, 4.36, 12.5], [8.52, 1.54, 12.76], [7.43, 6.44, 13.79], [7.79, 1.5, 15.01], [5.94, 4.89, 15.09], [5.86, 0.16, 15.11], [5.93, 2.73, 16.36], [4.73, 5.62, 17.09], [9.53, 2.08, 16.41], [7.15, 4.42, 17.74], [7.19, 6.82, 18.77], [7.21, 2.21, 19.33], [4.72, 5.72, 19.56], [4.74, 1.12, 20.1], [4.78, 3.42, 21.1], [8.36, 6.34, 21.68], [7.09, 2.34, 21.83], [5.91, 5.23, 22.43], [6.0, 7.53, 23.43], [5.98, 2.91, 24.06], [8.31, 6.45, 24.2], [8.29, 1.81, 24.78], [8.36, 4.07, 25.83], [7.14, 7.06, 26.37], [1.24, 0.24, 15.03]]}, "run_times": ["search for forms and paths on the learned potential PET-MAD (143 atoms): 4,550 s on 16 vCPUs (AMD EPYC).", "force constants on the learned potential PET-MAD, from which DFT's optimiser starts, 12 runs (143 atoms): 53 to 367 s each on 8 vCPUs (AMD EPYC, Intel Xeon).", "r²SCAN relaxations of forms, paths and saddles in the DFT code, 16 runs (143 atoms): 10 to 194 s each on one H100.", "search for forms and paths on the learned potential PET-MAD, 17 runs (95 to 143 atoms): 2 to 1,808 s each on 8 vCPUs (AMD EPYC, Intel Xeon).", "r²SCAN single point, with a search for lower electronic states, in the DFT code, 11 runs (143 atoms): 29 to 42 s each on one H100.", "PBEsol stresses of the perfect crystal, for its lattice, in the DFT code (6 atoms): 76 s on 16 vCPUs (AMD EPYC).", "PBEsol single point, with a search for lower electronic states, in the DFT code, 4 runs (143 to 144 atoms): 19 to 21 s each on one H100.", "RPBE stresses of the perfect crystal, for its lattice, in the DFT code (6 atoms): 59 s on 16 vCPUs (AMD EPYC).", "RPBE single point, with a search for lower electronic states, in the DFT code, 4 runs (143 to 144 atoms): 17 to 19 s each on one H100.", "r²SCAN single point, with a search for lower electronic states, in the DFT code (144 atoms): 26 s on one H200.", "r²SCAN relaxations of forms, paths and saddles in the DFT code, 11 runs (95 atoms): 129 to 361 s each on 8 vCPUs (AMD EPYC 9755).", "r²SCAN single point, with a search for lower electronic states, in the DFT code, 7 runs (95 to 96 atoms): 265 to 401 s each on 8 vCPUs (AMD EPYC, AMD EPYC 9755).", "PBEsol single point, with a search for lower electronic states, in the DFT code, 3 runs (95 to 96 atoms): 115 to 184 s each on 8 vCPUs (AMD EPYC, AMD EPYC 9755).", "RPBE single point, with a search for lower electronic states, in the DFT code, 3 runs (95 to 96 atoms): 99 to 198 s each on 8 vCPUs (AMD EPYC, AMD EPYC 9755)."]}